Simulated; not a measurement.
{"subject": "Diffusion of Sb along the Σ5 (310)[001] symmetric tilt boundary of Rh (fcc)", "series": ["Solutes and the host's own atoms diffusing along the Σ5 (310)[001] symmetric tilt boundary of Rh (fcc), in which the moving element changes", "Diffusion of Sb along grain boundaries of Rh (fcc), in which the boundary changes", "Diffusion of Sb along the Σ5 (310)[001] symmetric tilt boundary of metals, in which the host changes"], "method": "Plane-wave PAW r²SCAN, at a cutoff of 450 eV, with no spin–orbit coupling, zero-point energy, tunnelling or entropy. The periodic cell has 152 sites and one defect, 9.7 Å from its images. Its size is fixed, as are the atoms at its second boundary, 11.8 Å away. The perfect crystal's cell has 108 sites, and meshes that are about as dense. A learned potential proposed the defect's forms and the hops between them, some of several atoms at once, within about 4.5 Å of the boundary. An optimiser of ours then relaxed on r²SCAN's forces the forms that might be lowest, and the forms and saddles of the lowest routes, aiming at 0.03 eV/Å, on 4 k-points and with a Gaussian smearing of 0.25 eV. Those runs had no spin. For some lesser hop it found only a path that stays under the route's top, and no saddle. Hops in which atoms pass from site to site in a ring round the cell were left out. Each relaxed hop was traced from end to end, in steps that move no atom by more than about 1 Å, so a short one may have no points but its ends and its top. No frequencies were calculated. Each energy is a single point on 28 k-points, with a search for lower electronic states, extrapolated from a smearing of 0.15 eV. There the program solves a few k-points and interpolates to the rest, and the search's trials take a coarser mesh. The other methods are such single points on r²SCAN's deciding structures, on 28 k-points, scaled to their own volume of Rh: PBEsol (360 eV, lengths × 0.9943) and RPBE (360 eV, lengths × 1.0142). Lengths, charges and moments are r²SCAN's. A route is a chain of hops that carries Sb on without end, at least partly along the named direction, and its migration barrier is its highest point over that defect's lowest form. A guest and its vacancy or extra atom travel together, within about half the cell's width, so routes on which they part are left out. Each activation energy counts from the lowest state in its own cell, so where the boundary binds the mover it can have a higher one than the crystal and still carry more. An activation energy adds the cost of forming that defect from the lowest state of Sb in the same cell, with the host's atoms taken from or given to the perfect crystal.", "known_errors": "In random cases without a gap, a second search, twice as hard and on another potential, changed the easiest direction's value by 0.03 eV on average (2% of the mean value), and by over 0.1 eV in 4 of 32, and the other direction's by 0.02 eV on average (1% of the mean value), and by over 0.1 eV in 3 of 32. In tests, mostly of metals' grain boundaries, a new search in a cell of about twice the area changed the easiest direction's value by 0.15 eV on average (8% of the mean value), and by over 0.1 eV in 7 of 12, and the other direction's by 0.13 eV on average (6% of the mean value), and by over 0.1 eV in 3 of 11. One ordered boundary or interface at 0 K isn't a real one, which is more disordered and has many routes.", "lab_check": "This sort missed its lab check, of activation energies in metals. Differences between guests in one metal were off by 0.41 eV, or 148% of their measured size. Differences between metals' self-diffusion were off by 0.50 eV, or 54% of their measured size. Most guests' measurements are of the triple product, which includes segregation, and were compared with the route's top over the guest in the perfect crystal. The median of three of our higher-energy boundaries stood for a polycrystal. Each was taken in its easiest direction, though a real polycrystal needs the harder ones too.", "clean_boundary": {"method": "r²SCAN", "crystal": "fcc", "sigma": 5, "disorientation_deg": 36.87, "energy_J_m2": 1.458, "excess_volume_A": 0.35, "work_of_separation_J_m2": 4.14, "roomiest_hole_radius_A": 2.08, "roomiest_hole_radius_in_the_bulk_A": 1.9, "repeat_in_coincidence_cells": 1, "found_by": "A search of 3,467 trials on interatomic potentials, ranked by the learned PET-MAD, varied the grains' slide, the boundary's number of atoms and its repeat, at the crystal's composition. r²SCAN relaxed the lowest candidates, and this is the lowest of those that ended soundly, or the simplest that ties with it."}, "doubts": ["Some of these results are doubtful; see the notes after them."], "in_the_perfect_crystal": [{"defect": "Sb on a site", "searched": {"PET-MAD": {"starts": 5, "forms": 1}, "r²SCAN": {"forms": 1}}, "forms": [{"form": "A", "Sb": {"neighbours_A": {"Rh": [2.73, 2.73, 2.73, 2.73, 2.73, 2.73, 2.73, 2.73, 2.73, 2.73, 2.73, 2.73]}, "next_atom_beyond_those_A": 3.8, "Voronoi_volume_A3": 14.3, "from_the_nearest_Rh_site_A": 0.0, "Bader_charge_e": 0.73}, "over_the_lowest_form_eV": {"r²SCAN": 0.0}}], "lowest_form_over_the_lowest_state_of_Sb_here_eV": {"r²SCAN": 0.0, "PBEsol": 0.0, "RPBE": 0.0}}, {"defect": "Sb in place of Rh, with one Rh vacancy", "searched": {"PET-MAD": {"starts": 20, "forms": 4, "paths": 9}, "r²SCAN": {"forms": 2, "paths": 3, "further_tops_looked_at": 1}}, "forms": [{"form": "A", "Sb": {"neighbours_A": {"Rh": [2.66, 2.66, 2.66, 2.66, 2.73, 2.73, 2.79, 2.79, 2.79, 2.79, 2.83]}, "next_atom_beyond_those_A": 3.68, "Voronoi_volume_A3": 15.7, "from_the_nearest_Rh_site_A": 0.14, "Bader_charge_e": 0.69}, "emptiest_Rh_site_before_it_was_emptied": {"neighbours_A": {"Rh": [2.69, 2.69, 2.69, 2.69, 2.69, 2.69, 2.69, 2.69, 2.69, 2.69, 2.69, 2.69]}, "next_atom_beyond_those_A": 3.8, "Voronoi_volume_A3": 13.7}, "nearest_atom_to_that_site_now_A": 2.55, "Sb_to_that_A": 2.55, "over_the_lowest_form_eV": {"r²SCAN": 0.0}}, {"form": "B", "Sb": {"neighbours_A": {"Rh": [2.72, 2.72, 2.72, 2.72, 2.72, 2.73, 2.73, 2.73, 2.73, 2.73, 2.75, 2.75]}, "next_atom_beyond_those_A": 3.79, "Voronoi_volume_A3": 14.4, "from_the_nearest_Rh_site_A": 0.01, "Bader_charge_e": 0.71}, "emptiest_Rh_site_before_it_was_emptied": {"neighbours_A": {"Rh": [2.69, 2.69, 2.69, 2.69, 2.69, 2.69, 2.69, 2.69, 2.69, 2.69, 2.69, 2.69]}, "next_atom_beyond_those_A": 3.8, "Voronoi_volume_A3": 13.7}, "nearest_atom_to_that_site_now_A": 2.61, "Sb_to_that_A": 4.65, "over_the_lowest_form_eV": {"r²SCAN": 0.41}}], "lowest_form_over_the_lowest_state_of_Sb_here_eV": {"r²SCAN": 1.39, "PBEsol": 1.6, "RPBE": 1.3}, "main_hops": [{"hop": 1, "between_forms": ["A", "A"], "atoms_that_move_A": [["Sb", 2.41]], "Sb_at_the_top": {"neighbours_A": {"Rh": [2.47, 2.47, 2.47, 2.47]}, "next_atom_beyond_those_A": 2.98, "Voronoi_volume_A3": 17.7, "Bader_charge_e": 0.8}, "top_over_its_two_ends_eV": {"r²SCAN": [0.91, 0.91]}, "top_over_the_lowest_form_eV": {"r²SCAN": 0.91}}, {"hop": 2, "between_forms": ["A", "B"], "atoms_that_move_A": [["Rh", 2.58]], "Rh_at_the_top": {"neighbours_A": {"Rh": [2.45, 2.46, 2.47, 2.49, 2.85, 2.89, 2.93, 2.97]}, "next_atom_beyond_those_A": 3.44, "Voronoi_volume_A3": 17.2, "Bader_charge_e": 0.07}, "top_over_its_two_ends_eV": {"r²SCAN": [1.96, 1.56]}, "top_over_the_lowest_form_eV": {"r²SCAN": 1.96}}], "lowest_route_in_any_direction": {"hops_in_a_repeat": 7, "repeat_A": 2.69, "highest_hop": 2, "migration_barrier_eV": {"r²SCAN": 1.96, "PBEsol": 2.1, "RPBE": 1.81}}}, {"defect": "Sb as an interstitial, or on a site beside an interstitial Rh atom", "not_calculated": "The learned potential put this defect's forms, and any routes that it found, over 1 eV above another's."}], "at_the_boundary": [{"defect": "Sb on a site", "searched": {"PET-MAD": {"starts": 23, "forms": 7}, "r²SCAN": {"forms": 2}}, "forms": [{"form": "A", "Sb": {"height_A": 0.58, "neighbours_A": {"Rh": [2.49, 2.64, 2.64, 2.65, 2.68, 2.76, 2.76, 2.78, 2.78]}, "next_atom_beyond_those_A": 3.26, "Voronoi_volume_A3": 15.3, "from_the_nearest_Rh_site_A": 0.01, "Bader_charge_e": 0.6}, "over_the_lowest_form_eV": {"r²SCAN": 0.0}}], "lowest_form_over_the_lowest_state_of_Sb_here_eV": {"r²SCAN": 0.0, "PBEsol": 0.0, "RPBE": 0.0}}, {"defect": "Sb in place of Rh, with one Rh vacancy", "searched": {"PET-MAD": {"starts": 167, "forms": 151, "paths": 441}, "r²SCAN": {"forms": 16, "paths": 17, "further_tops_looked_at": 6}}, "forms": [{"form": "A", "Sb": {"height_A": 0.14, "neighbours_A": {"Rh": [2.64, 2.64, 2.73, 2.75, 2.75, 2.87, 2.88, 2.93, 2.97]}, "next_atom_beyond_those_A": 3.4, "Voronoi_volume_A3": 18.3, "from_the_nearest_Rh_site_A": 0.5, "Bader_charge_e": 0.56}, "emptiest_Rh_site_before_it_was_emptied": {"height_A": 1.77, "neighbours_A": {"Rh": [2.45, 2.6, 2.63, 2.63, 2.64, 2.64, 2.67, 2.67, 2.72, 2.72]}, "next_atom_beyond_those_A": 3.56, "Voronoi_volume_A3": 14.3}, "nearest_atom_to_that_site_now_A": 1.96, "Sb_to_that_A": 1.96, "over_the_lowest_form_eV": {"r²SCAN": 0.0}}, {"form": "B", "Sb": {"height_A": 0.39, "neighbours_A": {"Rh": [2.61, 2.62, 2.67, 2.71, 2.88, 2.96, 2.97, 3.18, 3.19, 3.25, 3.26]}, "next_atom_beyond_those_A": 3.41, "Voronoi_volume_A3": 18.3, "from_the_nearest_Rh_site_A": 0.69, "Bader_charge_e": 0.62}, "emptiest_Rh_site_before_it_was_emptied": {"height_A": 0.58, "neighbours_A": {"Rh": [2.45, 2.59, 2.59, 2.6, 2.61, 2.7, 2.7, 2.72, 2.72]}, "next_atom_beyond_those_A": 3.22, "Voronoi_volume_A3": 14.4}, "nearest_atom_to_that_site_now_A": 2.1, "Sb_to_that_A": 2.1, "over_the_lowest_form_eV": {"r²SCAN": 0.4}}, {"form": "C", "Sb": {"height_A": 0.61, "neighbours_A": {"Rh": [2.49, 2.6, 2.62, 2.66, 2.68, 2.74, 2.77, 2.82]}, "next_atom_beyond_those_A": 3.23, "Voronoi_volume_A3": 17.2, "from_the_nearest_Rh_site_A": 0.1, "Bader_charge_e": 0.59}, "emptiest_Rh_site_before_it_was_emptied": {"height_A": 0.99, "neighbours_A": {"Rh": [2.7, 2.7, 2.72, 2.72, 2.72, 2.72, 2.73, 2.73, 2.73, 2.77]}, "next_atom_beyond_those_A": 3.31, "Voronoi_volume_A3": 16.0}, "nearest_atom_to_that_site_now_A": 2.63, "Sb_to_that_A": 2.63, "over_the_lowest_form_eV": {"r²SCAN": 0.43}}, {"form": "D", "Sb": {"height_A": 0.47, "neighbours_A": {"Rh": [2.62, 2.65, 2.68, 2.69, 2.76, 2.85, 2.92, 3.03, 3.11, 3.29]}, "next_atom_beyond_those_A": 3.35, "Voronoi_volume_A3": 18.2, "from_the_nearest_Rh_site_A": 0.87, "Bader_charge_e": 0.6}, "emptiest_Rh_site_before_it_was_emptied": {"height_A": 0.58, "neighbours_A": {"Rh": [2.45, 2.59, 2.59, 2.6, 2.61, 2.7, 2.7, 2.72, 2.72]}, "next_atom_beyond_those_A": 3.22, "Voronoi_volume_A3": 14.4}, "nearest_atom_to_that_site_now_A": 2.01, "Sb_to_that_A": 2.01, "over_the_lowest_form_eV": {"r²SCAN": 0.44}}, {"form": "E", "Sb": {"height_A": 0.55, "neighbours_A": {"Rh": [2.48, 2.61, 2.63, 2.67, 2.69, 2.75, 2.75, 2.83]}, "next_atom_beyond_those_A": 3.21, "Voronoi_volume_A3": 17.4, "from_the_nearest_Rh_site_A": 0.09, "Bader_charge_e": 0.6}, "emptiest_Rh_site_before_it_was_emptied": {"height_A": 0.99, "neighbours_A": {"Rh": [2.7, 2.7, 2.72, 2.72, 2.72, 2.72, 2.73, 2.73, 2.73, 2.77]}, "next_atom_beyond_those_A": 3.31, "Voronoi_volume_A3": 16.0}, "nearest_atom_to_that_site_now_A": 2.62, "Sb_to_that_A": 2.62, "over_the_lowest_form_eV": {"r²SCAN": 0.49}}, {"form": "F", "Sb": {"height_A": 0.58, "neighbours_A": {"Rh": [2.47, 2.63, 2.63, 2.64, 2.66, 2.76, 2.76, 2.77, 2.77]}, "next_atom_beyond_those_A": 3.3, "Voronoi_volume_A3": 15.3, "from_the_nearest_Rh_site_A": 0.03, "Bader_charge_e": 0.58}, "emptiest_Rh_site_before_it_was_emptied": {"height_A": 0.58, "neighbours_A": {"Rh": [2.45, 2.59, 2.59, 2.6, 2.61, 2.7, 2.7, 2.72, 2.72]}, "next_atom_beyond_those_A": 3.22, "Voronoi_volume_A3": 14.4}, "nearest_atom_to_that_site_now_A": 2.28, "Sb_to_that_A": 3.19, "over_the_lowest_form_eV": {"r²SCAN": 0.59}}, {"form": "G", "Sb": {"height_A": 0.59, "neighbours_A": {"Rh": [2.49, 2.62, 2.64, 2.65, 2.66, 2.72, 2.74, 2.76, 2.76]}, "next_atom_beyond_those_A": 3.24, "Voronoi_volume_A3": 15.1, "from_the_nearest_Rh_site_A": 0.02, "Bader_charge_e": 0.6}, "emptiest_Rh_site_before_it_was_emptied": {"height_A": 0.58, "neighbours_A": {"Rh": [2.45, 2.59, 2.59, 2.6, 2.61, 2.7, 2.7, 2.72, 2.72]}, "next_atom_beyond_those_A": 3.22, "Voronoi_volume_A3": 14.4}, "nearest_atom_to_that_site_now_A": 2.28, "Sb_to_that_A": 3.79, "over_the_lowest_form_eV": {"r²SCAN": 0.68}}], "lowest_form_over_the_lowest_state_of_Sb_here_eV": {"r²SCAN": 0.78, "PBEsol": 0.84, "RPBE": 0.71}, "main_hops": [{"hop": 1, "between_forms": ["D", "C"], "atoms_that_move_A": [["Sb", 1.92]], "Sb_at_the_top": {"height_A": 0.57, "neighbours_A": {"Rh": [2.48, 2.54, 2.55, 2.67, 2.73, 2.87]}, "next_atom_beyond_those_A": 3.18, "Voronoi_volume_A3": 18.7, "Bader_charge_e": 0.63}, "top_over_its_two_ends_eV": {"r²SCAN": [0.3, 0.31]}, "top_over_the_lowest_form_eV": {"r²SCAN": 0.74}}, {"hop": 2, "between_forms": ["E", "B"], "atoms_that_move_A": [["Sb", 2.02]], "Sb_at_the_top": {"height_A": 0.17, "neighbours_A": {"Rh": [2.46, 2.54, 2.62, 2.72, 2.8, 2.86]}, "next_atom_beyond_those_A": 3.14, "Voronoi_volume_A3": 19.0, "Bader_charge_e": 0.63}, "top_over_its_two_ends_eV": {"r²SCAN": [0.29, 0.39]}, "top_over_the_lowest_form_eV": {"r²SCAN": 0.79}}, {"hop": 3, "between_forms": ["one that isn't listed", "one that isn't listed"], "atoms_that_move_A": [["Rh", 1.38]], "Rh_at_the_top": {"height_A": 1.7, "neighbours_A": {"Rh": [2.43, 2.48, 2.56, 2.74, 2.74, 2.74, 2.81, 2.95]}, "next_atom_beyond_those_A": 3.22, "Voronoi_volume_A3": 16.7, "Bader_charge_e": 0.03}, "top_over_the_lowest_form_eV": {"r²SCAN": 1.2}}, {"hop": 4, "between_forms": ["one that isn't listed", "one that isn't listed"], "atoms_that_move_A": [["Rh", 1.54]], "Rh_at_the_top": {"height_A": 1.6, "neighbours_A": {"Rh": [2.48, 2.5, 2.52, 2.62, 2.67, 2.8, 2.84, 3.07]}, "next_atom_beyond_those_A": 3.16, "Voronoi_volume_A3": 17.1, "Bader_charge_e": 0.03}, "top_over_the_lowest_form_eV": {"r²SCAN": 1.21}}, {"hop": 5, "between_forms": ["one that isn't listed", "D"], "atoms_that_move_A": [["Rh", 2.28]], "Rh_at_the_top": {"height_A": 1.11, "neighbours_A": {"Rh": [2.44, 2.45, 2.49]}, "next_atom_beyond_those_A": 2.81, "Voronoi_volume_A3": 17.3, "Bader_charge_e": 0.01}, "top_over_the_lowest_form_eV": {"r²SCAN": 1.24}}, {"hop": 6, "between_forms": ["F", "C"], "atoms_that_move_A": [["Rh", 2.67]], "Rh_at_the_top": {"height_A": 0.11, "neighbours_A": {"Rh": [2.41, 2.51, 2.66, 2.73, 2.89, 2.94], "Sb": [2.73]}, "next_atom_beyond_those_A": 3.28, "Voronoi_volume_A3": 18.5, "Bader_charge_e": -0.02}, "top_over_its_two_ends_eV": {"r²SCAN": [0.7, 0.87]}, "top_over_the_lowest_form_eV": {"r²SCAN": 1.29}}, {"hop": 7, "between_forms": ["E", "G"], "atoms_that_move_A": [["Rh", 2.65]], "Rh_at_the_top": {"height_A": 0.07, "neighbours_A": {"Rh": [2.41, 2.55, 2.58, 2.63, 2.83, 2.85], "Sb": [2.97]}, "next_atom_beyond_those_A": 3.16, "Voronoi_volume_A3": 18.5, "Bader_charge_e": 0.01}, "top_over_its_two_ends_eV": {"r²SCAN": [0.83, 0.65]}, "top_over_the_lowest_form_eV": {"r²SCAN": 1.33}}, {"hop": 8, "between_forms": ["one that isn't listed", "B"], "atoms_that_move_A": [["Rh", 2.37]], "Rh_at_the_top": {"height_A": 1.11, "neighbours_A": {"Rh": [2.44, 2.47, 2.48, 2.81, 2.92, 3.06], "Sb": [2.72]}, "next_atom_beyond_those_A": 3.19, "Voronoi_volume_A3": 17.6, "Bader_charge_e": -0.04}, "top_over_the_lowest_form_eV": {"r²SCAN": 1.33}}], "lowest_route_along_[001]": {"hops_in_a_repeat": 10, "repeat_A": {"[001]": 3.8, "[1-30]": 0.0}, "highest_hop": 6, "migration_barrier_eV": {"r²SCAN": 1.29, "PBEsol": 1.44, "RPBE": 1.18}}, "lowest_route_along_[1-30]": {"hops_in_a_repeat": 12, "repeat_A": {"[001]": 0.0, "[1-30]": 6.01}, "highest_hop": 8, "migration_barrier_eV": {"r²SCAN": 1.33, "PBEsol": 1.46, "RPBE": 1.21}}}, {"defect": "Sb as an interstitial, or on a site beside an interstitial Rh atom", "searched": {"PET-MAD": {"starts": 147, "forms": 63, "paths": 872}, "r²SCAN": {"forms": 15, "paths": 8, "further_tops_looked_at": 16}}, "forms": [{"form": "A", "Sb": {"height_A": 0.55, "neighbours_A": {"Rh": [2.51, 2.63, 2.66, 2.67, 2.72, 2.76, 2.76, 2.78, 2.79, 3.01]}, "next_atom_beyond_those_A": 3.51, "Voronoi_volume_A3": 15.5, "from_the_nearest_Rh_site_A": 0.03, "Bader_charge_e": 0.62}, "Rh_atom_farthest_off_a_site": {"height_A": 1.23, "neighbours_A": {"Rh": [2.45, 2.49, 2.51, 2.51, 2.62, 2.65, 2.72, 2.79, 2.82]}, "next_atom_beyond_those_A": 3.11, "Voronoi_volume_A3": 14.4, "from_the_nearest_Rh_site_A": 1.46}, "Sb_to_that_A": 6.02, "host_atoms_well_off_their_sites": 4, "over_the_lowest_form_eV": {"r²SCAN": 0.0}}, {"form": "B", "Sb": {"height_A": 0.65, "neighbours_A": {"Rh": [2.57, 2.66, 2.66, 2.73, 2.75, 2.75, 2.82, 2.82, 2.89, 2.9, 3.18]}, "next_atom_beyond_those_A": 3.45, "Voronoi_volume_A3": 15.9, "from_the_nearest_Rh_site_A": 0.22, "Bader_charge_e": 0.64}, "Rh_atom_farthest_off_a_site": {"height_A": 1.22, "neighbours_A": {"Rh": [2.46, 2.49, 2.51, 2.56, 2.62, 2.62, 2.79, 2.81, 3.12], "Sb": [2.82]}, "next_atom_beyond_those_A": 3.49, "Voronoi_volume_A3": 14.7, "from_the_nearest_Rh_site_A": 1.46}, "Sb_to_that_A": 2.82, "host_atoms_well_off_their_sites": 4, "over_the_lowest_form_eV": {"r²SCAN": 0.04}}, {"form": "C", "Sb": {"height_A": 1.3, "neighbours_A": {"Rh": [2.49, 2.5, 2.55, 2.58, 2.69, 2.71, 2.8, 2.83, 2.95]}, "next_atom_beyond_those_A": 3.26, "Voronoi_volume_A3": 15.4, "from_the_nearest_Rh_site_A": 1.34, "Bader_charge_e": 0.72}, "Rh_atom_farthest_off_a_site": {"height_A": 1.13, "neighbours_A": {"Rh": [2.49, 2.52, 2.52, 2.53, 2.56, 2.71, 2.79, 2.96, 3.03], "Sb": [2.69]}, "next_atom_beyond_those_A": 3.26, "Voronoi_volume_A3": 14.6, "from_the_nearest_Rh_site_A": 1.61}, "Sb_to_that_A": 2.69, "host_atoms_well_off_their_sites": 3, "over_the_lowest_form_eV": {"r²SCAN": 0.08}}, {"form": "D", "Sb": {"height_A": 1.65, "neighbours_A": {"Rh": [2.55, 2.61, 2.72, 2.73, 2.74, 2.74, 2.75, 2.75, 2.77, 2.78]}, "next_atom_beyond_those_A": 3.52, "Voronoi_volume_A3": 15.6, "from_the_nearest_Rh_site_A": 0.12, "Bader_charge_e": 0.69}, "Rh_atom_farthest_off_a_site": {"height_A": 1.23, "neighbours_A": {"Rh": [2.46, 2.48, 2.52, 2.53, 2.62, 2.65, 2.74, 2.75, 2.82, 3.11]}, "next_atom_beyond_those_A": 3.43, "Voronoi_volume_A3": 14.4, "from_the_nearest_Rh_site_A": 1.47}, "Sb_to_that_A": 4.56, "host_atoms_well_off_their_sites": 4, "over_the_lowest_form_eV": {"r²SCAN": 0.08}}, {"form": "E", "Sb": {"height_A": 0.85, "neighbours_A": {"Rh": [2.71, 2.71, 2.72, 2.73, 2.82, 2.82, 2.83, 2.89, 2.89, 2.95]}, "next_atom_beyond_those_A": 3.25, "Voronoi_volume_A3": 17.0, "from_the_nearest_Rh_site_A": 0.16, "Bader_charge_e": 0.65}, "Rh_atom_farthest_off_a_site": {"height_A": 0.68, "neighbours_A": {"Rh": [2.4, 2.43, 2.44, 2.51, 2.51, 2.56, 2.56]}, "next_atom_beyond_those_A": 2.87, "Voronoi_volume_A3": 13.2, "from_the_nearest_Rh_site_A": 1.84}, "Sb_to_that_A": 4.11, "host_atoms_well_off_their_sites": 2, "over_the_lowest_form_eV": {"r²SCAN": 0.2}}, {"form": "F", "Sb": {"height_A": 1.26, "neighbours_A": {"Rh": [2.41, 2.54, 2.56, 2.56, 2.72, 2.72, 2.78, 2.78, 2.94]}, "next_atom_beyond_those_A": 3.29, "Voronoi_volume_A3": 15.1, "from_the_nearest_Rh_site_A": 0.49, "Bader_charge_e": 0.77}, "Rh_atom_farthest_off_a_site": {"height_A": 0.59, "neighbours_A": {"Sb": [2.41], "Rh": [2.47, 2.47, 2.54, 2.55, 2.56, 2.56, 2.9, 2.9, 2.97, 3.09]}, "next_atom_beyond_those_A": 3.88, "Voronoi_volume_A3": 13.5, "from_the_nearest_Rh_site_A": 1.91}, "Sb_to_that_A": 2.41, "host_atoms_well_off_their_sites": 2, "over_the_lowest_form_eV": {"r²SCAN": 0.34}}, {"form": "G", "Sb": {"height_A": 0.19, "neighbours_A": {"Rh": [2.49, 2.54, 2.54, 2.67, 2.75, 2.82, 2.82, 2.85, 2.92, 2.92]}, "next_atom_beyond_those_A": 3.3, "Voronoi_volume_A3": 15.6, "from_the_nearest_Rh_site_A": 1.08, "Bader_charge_e": 0.74}, "Rh_atom_farthest_off_a_site": {"height_A": 0.83, "neighbours_A": {"Rh": [2.42, 2.43, 2.5, 2.54, 2.57, 2.58, 2.69], "Sb": [2.49]}, "next_atom_beyond_those_A": 3.02, "Voronoi_volume_A3": 13.4, "from_the_nearest_Rh_site_A": 1.68}, "Sb_to_that_A": 2.49, "host_atoms_well_off_their_sites": 1, "over_the_lowest_form_eV": {"r²SCAN": 0.36}}], "lowest_form_over_the_lowest_state_of_Sb_here_eV": {"r²SCAN": 1.09, "PBEsol": 1.17, "RPBE": 1.0}, "main_hops": [{"hop": 1, "between_forms": ["C", "C"], "atoms_that_move_A": [["Rh", 1.57], ["Rh", 1.57], ["Sb", 1.36], ["Rh", 1.17], ["Rh", 1.17]], "Sb_at_the_top": {"height_A": 1.05, "neighbours_A": {"Rh": [2.52, 2.52, 2.53, 2.56, 2.57, 2.58, 2.64, 2.78]}, "next_atom_beyond_those_A": 3.06, "Voronoi_volume_A3": 14.5, "Bader_charge_e": 0.78}, "top_over_its_two_ends_eV": {"r²SCAN": [0.38, 0.38]}, "top_over_the_lowest_form_eV": {"r²SCAN": 0.46}}, {"hop": 2, "between_forms": ["D", "C"], "atoms_that_move_A": [["Rh", 1.7], ["Rh", 1.64], ["Rh", 1.48], ["Sb", 1.31], ["Rh", 1.2], ["Rh", 1.2], ["Rh", 1.2]], "Sb_at_the_top": {"height_A": 1.7, "neighbours_A": {"Rh": [2.54, 2.55, 2.58, 2.59, 2.63, 2.7, 2.72, 2.76, 2.77, 2.98]}, "next_atom_beyond_those_A": 3.43, "Voronoi_volume_A3": 14.8, "Bader_charge_e": 0.76}, "top_over_its_two_ends_eV": {"r²SCAN": [0.42, 0.42]}, "top_over_the_lowest_form_eV": {"r²SCAN": 0.49}}, {"hop": 3, "between_forms": ["G", "F"], "atoms_that_move_A": [["Sb", 2.37], ["Rh", 1.98], ["Rh", 1.72], ["Rh", 1.04]], "Sb_at_the_top": {"height_A": 0.12, "neighbours_A": {"Rh": [2.47, 2.53, 2.54, 2.64, 2.64, 2.66, 2.72, 2.82, 2.98, 2.98]}, "next_atom_beyond_those_A": 3.48, "Voronoi_volume_A3": 15.1, "Bader_charge_e": 0.75}, "top_over_its_two_ends_eV": {"r²SCAN": [0.24, 0.26]}, "top_over_the_lowest_form_eV": {"r²SCAN": 0.6}}, {"hop": 4, "between_forms": ["E", "F"], "atoms_that_move_A": [["Rh", 1.78], ["Rh", 1.08], ["Rh", 0.99]], "Rh_at_the_top": {"height_A": 0.99, "neighbours_A": {"Rh": [2.41, 2.41, 2.42, 2.56, 2.6, 2.6, 2.66], "Sb": [2.61]}, "next_atom_beyond_those_A": 3.27, "Voronoi_volume_A3": 13.9, "Bader_charge_e": -0.09}, "top_over_its_two_ends_eV": {"r²SCAN": [0.41, 0.27]}, "top_over_the_lowest_form_eV": {"r²SCAN": 0.61}}], "lowest_route_along_[001]": {"hops_in_a_repeat": 3, "repeat_A": {"[001]": 3.8, "[1-30]": 0.0}, "highest_hop": 2, "migration_barrier_eV": {"r²SCAN": 0.49, "PBEsol": 0.55, "RPBE": 0.46}}, "lowest_route_along_[1-30]": {"hops_in_a_repeat": 12, "repeat_A": {"[001]": 0.0, "[1-30]": 6.01}, "highest_hop": 4, "migration_barrier_eV": {"r²SCAN": 0.61, "PBEsol": 0.69, "RPBE": 0.57}}}], "result": {"in the perfect crystal": {"carried_in_r²SCAN_by": "Sb in place of Rh, with one Rh vacancy", "activation_energy_eV": {"r²SCAN": 3.36, "PBEsol": 3.7, "RPBE": 3.11}}, "along [001]": {"carried_in_r²SCAN_by": "Sb as an interstitial, or on a site beside an interstitial Rh atom", "activation_energy_eV": {"r²SCAN": 1.58, "PBEsol": 1.72, "RPBE": 1.46}}, "along [1-30]": {"carried_in_r²SCAN_by": "Sb as an interstitial, or on a site beside an interstitial Rh atom", "activation_energy_eV": {"r²SCAN": 1.7, "PBEsol": 1.86, "RPBE": 1.57}}, "segregation_energy_eV_negative_if_bound": {"r²SCAN": -0.66, "PBEsol": -0.72, "RPBE": -0.63}, "easiest_top_over_the_lowest_state_in_the_perfect_crystal_eV": {"r²SCAN": 0.92, "PBEsol": 1.0, "RPBE": 0.83}, "easiest_direction_less_the_perfect_crystal_eV": {"r²SCAN": -1.77, "PBEsol": -1.97, "RPBE": -1.65}, "agreement": "The methods agree on the sign. In r²SCAN, PBEsol and RPBE the activation energy is lower along the boundary. They span 0.32 eV, or 16% of the largest.", "with_the_segregation_energy_counted": {"about": "That difference plus the segregation energy is the change in the activation energy of the flux of Sb, while it's dilute and in equilibrium with the perfect crystal. A strongly bound one soon fills its sites, and then gains less.", "easiest_direction_less_the_perfect_crystal_eV": {"r²SCAN": -2.44, "PBEsol": -2.7, "RPBE": -2.29}, "agreement": "The methods agree on the sign. In r²SCAN, PBEsol and RPBE that flux has a lower activation energy along the boundary. They span 0.41 eV, or 15% of the largest."}, "log10_rates": {"about": "The common logarithm of (kT/h) exp(−E/kT), per second, with that activation energy as E. The prefactor is assumed, and entropies and correlation are left out, so it may be off by a few powers of ten.", "at_100_C": {"easiest direction": {"r²SCAN": -8.4, "PBEsol": -10.3, "RPBE": -6.8, "spread": 3.5}, "perfect crystal": {"r²SCAN": -32.5, "PBEsol": -37.1, "RPBE": -29.1, "spread": 8.0}}, "at_400_C": {"easiest direction": {"r²SCAN": 1.3, "PBEsol": 0.3, "RPBE": 2.2, "spread": 1.9}, "perfect crystal": {"r²SCAN": -12.0, "PBEsol": -14.6, "RPBE": -10.1, "spread": 4.5}}}}, "structures": {"of": "Sb as an interstitial, or on a site beside an interstitial Rh atom, at the boundary, relaxed in r²SCAN", "cell_A": [[7.6012, 6.0093, 0.0], [-7.6012, 6.0093, 0.0], [0.0, 0.0, 23.541]], "boundary_at_z_A": 11.77, "symbols": "Rh Rh Rh Rh Rh Rh Rh Rh Rh Rh Rh Rh Rh Rh Rh Rh Rh Rh Rh Rh Rh Rh Rh Rh Rh Rh Rh Rh Rh Rh Rh Rh Rh Rh Rh Rh Rh Rh Rh Rh Rh Rh Rh Rh Rh Rh Rh Rh Rh Rh Rh Rh Rh Rh Rh Rh Rh Rh Rh Rh Rh Rh Rh Rh Rh Rh Rh Rh Rh Rh Rh Rh Rh Rh Rh Rh Rh Rh Rh Rh Rh Rh Rh Rh Rh Rh Rh Rh Rh Rh Rh Rh Rh Rh Rh Rh Rh Rh Rh Rh Rh Rh Rh Rh Rh Rh Rh Rh Rh Rh Rh Rh Rh Rh Rh Rh Rh Rh Rh Rh Rh Rh Rh Rh Rh Rh Rh Rh Rh Rh Rh Rh Rh Rh Rh Rh Rh Rh Rh Rh Rh Rh Rh Rh Rh Rh Rh Rh Rh Rh Rh Rh Sb", "lowest_form_A": [[-1.9, 8.8, 0.58], [-3.8, 6.89, 0.99], [-1.9, 11.11, 1.77], [-1.9, 8.11, 21.77], [-3.8, 9.9, 22.55], [-1.9, 11.8, 22.96], [1.9, 2.79, 0.58], [0.0, 0.88, 0.99], [1.9, 5.11, 1.77], [1.9, 2.1, 21.77], [0.0, 3.89, 22.55], [1.9, 5.79, 22.96], [1.9, 8.8, 0.58], [0.0, 6.89, 0.99], [1.9, 11.11, 1.77], [1.9, 8.11, 21.77], [0.0, 9.9, 22.55], [1.9, 11.8, 22.96], [5.7, 8.8, 0.58], [3.8, 6.89, 0.99], [5.7, 11.11, 1.77], [5.7, 8.11, 21.77], [3.8, 9.9, 22.55], [5.7, 11.8, 22.96], [-3.8, 9.31, 2.24], [-1.9, 7.52, 2.84], [-3.8, 11.71, 3.47], [-1.9, 9.91, 4.08], [-3.8, 8.11, 4.64], [-1.9, 6.31, 5.23], [-3.8, 10.52, 5.85], [-1.9, 8.71, 6.44], [-3.81, 6.92, 7.02], [-1.9, 11.11, 7.66], [-3.8, 9.31, 8.25], [-1.9, 7.52, 8.79], [-3.82, 11.7, 9.44], [-1.91, 9.87, 10.03], [-3.8, 8.11, 10.7], [-1.9, 6.25, 10.97], [-1.91, 8.94, 12.44], [-3.84, 11.02, 12.82], [-3.23, 6.63, 13.0], [-3.84, 8.75, 14.21], [-1.91, 10.43, 14.69], [-3.83, 6.29, 15.39], [-1.9, 8.08, 15.93], [-3.81, 9.9, 16.53], [-1.9, 11.71, 17.08], [-3.81, 7.51, 17.71], [-1.9, 9.32, 18.3], [-3.81, 11.11, 18.9], [-1.9, 6.89, 19.45], [-3.81, 8.7, 20.08], [-1.9, 10.51, 20.7], [-3.8, 6.3, 21.29], [0.0, 3.3, 2.25], [1.9, 1.5, 2.84], [-0.0, 5.7, 3.46], [1.9, 3.89, 4.09], [-0.0, 2.1, 4.66], [1.9, 0.31, 5.23], [0.01, 4.51, 5.86], [1.9, 2.69, 6.46], [-0.01, 0.91, 7.05], [1.91, 5.11, 7.61], [0.0, 3.32, 8.25], [1.88, 1.51, 8.86], [0.05, 5.74, 9.4], [1.92, 3.92, 10.01], [0.04, 4.52, 11.79], [1.86, 0.27, 11.19], [2.02, 3.04, 12.36], [-0.58, 6.63, 13.0], [1.84, 0.82, 13.61], [0.01, 2.69, 14.07], [1.85, 4.45, 14.66], [0.0, 0.25, 15.31], [1.87, 2.09, 15.95], [-0.02, 3.9, 16.46], [1.91, 5.68, 17.09], [-0.02, 1.49, 17.68], [1.88, 3.3, 18.31], [-0.01, 5.09, 18.88], [1.89, 0.88, 19.46], [-0.01, 2.69, 20.08], [1.9, 4.5, 20.71], [-0.0, 0.3, 21.3], [0.0, 9.31, 2.24], [1.9, 7.51, 2.84], [-0.0, 11.71, 3.46], [1.9, 9.9, 4.09], [-0.0, 8.12, 4.64], [1.9, 6.32, 5.23], [-0.01, 10.52, 5.85], [1.89, 8.7, 6.46], [0.0, 6.92, 7.02], [1.88, 11.12, 7.61], [-0.01, 9.31, 8.25], [1.91, 7.52, 8.86], [0.01, 11.7, 9.44], [1.87, 9.93, 10.01], [-0.01, 8.11, 10.71], [1.94, 6.28, 11.19], [1.77, 9.05, 12.36], [0.03, 11.02, 12.82], [1.95, 6.83, 13.61], [0.02, 8.75, 14.21], [1.94, 10.46, 14.65], [0.02, 6.29, 15.39], [1.92, 8.1, 15.95], [0.0, 9.9, 16.53], [1.89, 11.69, 17.09], [0.0, 7.51, 17.71], [1.91, 9.31, 18.31], [0.0, 11.11, 18.9], [1.9, 6.89, 19.46], [0.0, 8.7, 20.08], [1.9, 10.51, 20.71], [-0.0, 6.3, 21.29], [3.8, 9.31, 2.25], [5.7, 7.51, 2.84], [3.8, 11.71, 3.46], [5.7, 9.9, 4.1], [3.8, 8.11, 4.66], [5.7, 6.31, 5.25], [3.79, 10.52, 5.86], [5.7, 8.72, 6.46], [3.8, 6.92, 7.05], [5.7, 11.13, 7.62], [3.79, 9.32, 8.25], [5.7, 7.52, 8.83], [3.74, 11.74, 9.41], [5.7, 9.89, 9.98], [3.78, 8.13, 10.7], [7.61, 8.13, 10.7], [5.7, 8.99, 12.37], [3.75, 10.53, 11.8], [5.69, 6.81, 13.66], [3.78, 8.7, 14.07], [5.69, 10.64, 14.48], [3.79, 6.26, 15.31], [5.7, 8.16, 15.88], [3.81, 9.91, 16.45], [5.7, 11.69, 17.05], [3.82, 7.5, 17.68], [5.7, 9.3, 18.3], [3.8, 11.1, 18.88], [5.7, 6.88, 19.46], [3.8, 8.7, 20.08], [5.7, 10.51, 20.7], [3.8, 6.31, 21.3], [-1.9, 0.2, 11.22]], "top_of_the_easiest_route_A": [[-1.9, 8.8, 0.58], [-3.8, 6.89, 0.99], [-1.9, 11.11, 1.77], [-1.9, 8.11, 21.77], [-3.8, 9.9, 22.55], [-1.9, 11.8, 22.96], [1.9, 2.79, 0.58], [0.0, 0.88, 0.99], [1.9, 5.11, 1.77], [1.9, 2.1, 21.77], [0.0, 3.89, 22.55], [1.9, 5.79, 22.96], [1.9, 8.8, 0.58], [0.0, 6.89, 0.99], [1.9, 11.11, 1.77], [1.9, 8.11, 21.77], [0.0, 9.9, 22.55], [1.9, 11.8, 22.96], [5.7, 8.8, 0.58], [3.8, 6.89, 0.99], [5.7, 11.11, 1.77], [5.7, 8.11, 21.77], [3.8, 9.9, 22.55], [5.7, 11.8, 22.96], [-3.8, 9.32, 2.25], [-1.9, 7.52, 2.83], [-3.8, 11.72, 3.47], [-1.9, 9.91, 4.09], [-3.8, 8.12, 4.66], [-1.9, 6.34, 5.23], [-3.8, 10.54, 5.86], [-1.93, 8.72, 6.46], [-3.81, 6.94, 7.06], [-1.93, 11.17, 7.65], [-3.8, 9.35, 8.27], [-1.92, 7.53, 8.88], [-3.8, 11.8, 9.53], [-1.91, 9.93, 10.02], [-3.78, 8.1, 10.75], [-1.88, 6.22, 11.21], [-1.78, 9.06, 12.37], [-3.81, 10.52, 11.91], [-1.91, 6.82, 13.6], [-3.81, 8.67, 14.04], [-1.93, 10.46, 14.64], [-3.8, 6.25, 15.3], [-1.93, 8.08, 15.92], [-3.8, 9.88, 16.45], [-1.92, 11.67, 17.06], [-3.8, 7.48, 17.7], [-1.91, 9.29, 18.3], [-3.81, 11.08, 18.87], [-1.9, 6.88, 19.46], [-3.8, 8.69, 20.08], [-1.9, 10.5, 20.7], [-3.8, 6.3, 21.3], [0.0, 3.31, 2.25], [1.9, 1.51, 2.84], [0.0, 5.71, 3.46], [1.9, 3.9, 4.09], [-0.0, 2.12, 4.66], [1.89, 0.34, 5.22], [0.02, 4.53, 5.86], [1.91, 2.73, 6.48], [0.0, 0.95, 7.02], [1.92, 5.15, 7.65], [0.02, 3.33, 8.24], [1.92, 1.52, 8.87], [-0.01, 5.76, 9.39], [1.91, 3.91, 10.01], [-0.02, 2.17, 10.67], [1.86, 0.33, 11.22], [1.76, 3.03, 12.36], [1.72, 6.81, 13.63], [1.9, 0.81, 13.63], [-0.01, 2.64, 14.14], [1.91, 4.44, 14.62], [0.03, 0.24, 15.35], [1.92, 2.08, 15.92], [0.0, 3.87, 16.51], [1.9, 5.66, 17.05], [0.01, 1.46, 17.7], [1.9, 3.28, 18.3], [0.0, 5.08, 18.89], [1.9, 0.87, 19.47], [0.0, 2.68, 20.08], [1.9, 4.5, 20.7], [-0.0, 0.29, 21.29], [0.0, 9.32, 2.25], [1.9, 7.52, 2.84], [-0.0, 11.72, 3.46], [1.89, 9.92, 4.09], [0.0, 8.13, 4.67], [1.9, 6.33, 5.24], [-0.01, 10.54, 5.87], [1.9, 8.73, 6.46], [0.0, 6.95, 7.04], [1.91, 11.15, 7.59], [-0.06, 9.33, 8.24], [1.94, 7.55, 8.9], [-0.03, 11.85, 9.37], [-0.05, 5.02, 12.85], [-0.05, 8.08, 10.71], [1.66, 6.13, 11.22], [1.88, 9.14, 12.44], [0.02, 11.04, 12.89], [3.77, 7.05, 12.26], [-0.02, 8.65, 14.15], [1.92, 10.44, 14.71], [-0.05, 6.24, 15.35], [1.9, 8.07, 15.95], [-0.01, 9.88, 16.51], [1.92, 11.67, 17.1], [-0.02, 7.47, 17.69], [1.88, 9.29, 18.32], [-0.01, 11.09, 18.89], [1.89, 6.87, 19.45], [-0.01, 8.68, 20.08], [1.9, 10.5, 20.71], [0.0, 6.3, 21.29], [3.8, 9.32, 2.25], [5.7, 7.52, 2.84], [3.8, 11.73, 3.45], [5.71, 9.92, 4.08], [3.8, 8.12, 4.65], [5.7, 6.33, 5.24], [3.8, 10.56, 5.81], [5.71, 8.73, 6.44], [3.8, 6.93, 7.05], [5.7, 11.17, 7.59], [3.84, 9.37, 8.11], [5.64, 7.58, 8.89], [3.8, 11.72, 9.49], [5.83, 10.0, 9.96], [3.8, 8.7, 10.55], [5.91, 6.17, 11.23], [5.72, 9.17, 12.37], [3.81, 11.08, 12.8], [5.84, 6.84, 13.63], [3.82, 8.71, 14.18], [5.68, 10.44, 14.69], [3.79, 6.26, 15.25], [5.7, 8.07, 15.96], [3.8, 9.87, 16.54], [5.67, 11.66, 17.1], [3.8, 7.47, 17.7], [5.71, 9.29, 18.32], [3.8, 11.09, 18.92], [5.7, 6.87, 19.45], [3.8, 8.68, 20.07], [5.7, 10.5, 20.71], [3.8, 6.29, 21.28], [1.69, 10.04, 10.07]]}, "notes_on_the_results": {"doubts": ["For Sb as an interstitial, or on a site beside an interstitial Rh atom, at the boundary: its highest hop along [001] moves 7 atoms at once, by 9.7 Å in all, in a cell only 9.7 Å wide, so its barrier may depend on that width."]}, "run_times": ["search for forms and paths on the learned potential PET-MAD, 25 runs (107 to 153 atoms): 2 to 3,250 s each on 8 vCPUs (AMD EPYC, Intel Xeon).", "search for forms and paths on the learned potential PET-MAD, 2 runs (151 to 153 atoms): 1,658 to 5,340 s each on 16 vCPUs (AMD EPYC, Intel Xeon).", "force constants on the learned potential PET-MAD, from which DFT's optimiser starts, 33 runs (151 to 153 atoms): 39 to 145 s each on 8 vCPUs (AMD EPYC, Intel Xeon).", "r²SCAN relaxations of forms, paths and saddles in the DFT code, 38 runs (151 to 153 atoms): 11 to 138 s each on one H100.", "r²SCAN single point, with a search for lower electronic states, in the DFT code, 32 runs (107 to 153 atoms): 33 to 69 s each on one H100.", "PBEsol stresses of the perfect crystal, for its lattice, in the DFT code (1 atoms): 6 s on 16 vCPUs (AMD EPYC).", "PBEsol single point, with a search for lower electronic states, in the DFT code, 12 runs (151 to 153 atoms): 24 to 30 s each on one H100.", "RPBE stresses of the perfect crystal, for its lattice, in the DFT code (1 atoms): 5 s on 16 vCPUs (AMD EPYC).", "RPBE single point, with a search for lower electronic states, in the DFT code, 12 runs (151 to 153 atoms): 25 to 32 s each on one H100.", "r²SCAN relaxations of forms, paths and saddles in the DFT code, 7 runs (107 to 151 atoms): 257 to 1,569 s each on 8 vCPUs (AMD EPYC 9755).", "r²SCAN single point, with a search for lower electronic states, in the DFT code, 2 runs (108 to 152 atoms): 39 to 40 s each on one H200.", "PBEsol single point, with a search for lower electronic states, in the DFT code (152 atoms): 24 s on one H200.", "RPBE single point, with a search for lower electronic states, in the DFT code (152 atoms): 23 s on one H200.", "PBEsol single point, with a search for lower electronic states, in the DFT code, 4 runs (107 to 108 atoms): 139 to 378 s each on 8 vCPUs (AMD EPYC, AMD EPYC 9755).", "RPBE single point, with a search for lower electronic states, in the DFT code, 4 runs (107 to 108 atoms): 259 to 386 s each on 8 vCPUs (AMD EPYC, AMD EPYC 9755)."]}